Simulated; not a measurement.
{"material": "Pbcn Mo₂C(010) on F-43m GaN(110)", "family": "metals on semiconductors and insulators", "design": {"substrate": "GaN F-43m", "film": "Mo2C", "fit": 1}, "method": "One abrupt interface between two stoichiometric slabs in vacuum, at 0 K, with the film strained to the substrate. Indices are on the axes of each space group's standard setting. Each crystal was relaxed beforehand in r²SCAN+rVV10 in VASP. The learned potential PET-MAD ranked its faces and endings, and with D3 chose the arrangement, and but for magnetic metals and some other magnets set the film's thinning and inner displacements and each slab's far face, which DFT holds as they are. r²SCAN+rVV10 in our DFT code (PAW, 480 eV, dipole correction) relaxed up to 6 Å on each side of the interface, and the same atoms of each slab alone, for up to three pairs of endings. The values are those of the pair with the highest work of separation less the cost of its two cuts, which is the potential's less what the bare slabs gain in DFT. Band edges are those of the unstrained bulk crystals in HSE06, plus any spin–orbit shift from r²SCAN in VASP, lined up by the atoms' potentials in each slab's middle, and followed to the interface along any field there.", "check_against_measurements": {"summary": "The barriers were compared with published measurements on 249 pairs, whatever face was measured and with a pair's two barriers related by its measured gap, and were 0.45 eV off for electrons and 0.53 for holes (root mean square), with the largest misses on wide gaps. Their differences between two substrates under one metal beat predicting none, though for electrons only narrowly without the gaps of over 5 eV, but those between two metals on one substrate didn't: they were 0.44 eV off against 0.38, though 70% of those measured at 0.2 eV or more had the right sign. The works were compared with those of 62 pairs, mostly from liquid drops on ceramics or glass and then raised by 28% (the median by which the solid metals' calculated surface energies exceed their liquids' measured surface tensions), and were 0.76 J/m² too high on average, most of all on nitrides, SiC and diamond, and their differences were worse than predicting none (1.04 against 0.54 J/m²). The dipole is unchecked. Where two metals' barriers were calculated to differ by 0.65 eV or more, the measured difference was typically a third of that, so a ranking of metals is the calculation's, and may not hold in real contacts. The 25 electron barriers that were calculated at 0.6 eV or less, with 1.5 eV or more for holes, were 0.5 eV too low on average. About a fifth of the library was added after this comparison: most of its magnets, ordered alloys and semimetals, every crystal of over 24 atoms, and those with Pr, Nd or a noble gas. Eleven electron barriers with those metals, seven of them Cr's, were then 0.77 eV off, or 0.43 without Cr on BN, which was 2.2 eV too low. Three more were stopped unfinished.", "properties": {"electron barrier": {"bar": "missed, with an error in a change of substrate of 0.63 eV, against a bar of 0.40 and 1.31 for predicting no change", "least_change_taken_as_resolved": "0.65 eV"}, "hole barrier": {"bar": "missed, with an error in a change of substrate of 0.80 eV, against a bar of 0.40 and 1.71 for predicting no change", "least_change_taken_as_resolved": "0.8 eV"}}, "failed": {"a barrier's change between two metals on one substrate": "an error of 0.44 eV, against a bar of 0.40 and 0.38 for predicting no change", "work of separation": "an error in a change of 1.04 J/m², against a bar of 0.45 and 0.54 for predicting no change"}}, "known_limit": "Against measurements of liquid metals on crystals with a gap, this method's works of separation did worse than predicting no change. They are those of ideal, clean faces, and can be many times the measured ones, above all on diamond, SiC and nitrides. Our DFT code often warns that a k-mesh, which is shifted off Γ, lacks the crystal's symmetry. For 107 bulk crystals with that warning, the HSE06 gaps were within 0.1 eV of VASP's. Its effect on the slabs is untested.", "warnings": ["Nothing tests how far the two crystals would react in time, or whether this interface could be grown. Other faces, endings or oxygen contents can give very different values."], "substrate": {"formula": "GaN", "space_group": "F-43m", "lattice_lengths_A": [4.497, 4.497, 4.497], "face": "(110)", "cells_in_the_ending": 1, "outer_planes_before_relaxing": "GaN, GaN at 1.6 Å", "on_the_relaxed_bare_face": "each element's outermost atom lies at a depth of 0.0 Å for N and 0.2 Å for Ga", "hse06_gap_eV": 3.0, "r2scan_rvv10_gap_without_spin_orbit_coupling_eV": 2.14, "spin_orbit_coupling_included": true, "bare_ionisation_energy_eV": 6.66, "bare_electron_affinity_eV": 3.66}, "film": {"formula": "Mo2C", "space_group": "Pbcn", "lattice_lengths_A": [4.721, 6.046, 5.207], "face": "(010)", "cells_in_the_ending": 1, "outer_planes_before_relaxing": "Mo₂C, Mo₂C at 1.5 Å", "on_the_relaxed_bare_face": "each element's outermost atom lies at a depth of 0.0 Å for C and 0.3 Å for Mo", "note": "The lattice lengths are the unstrained crystal's, and the bare levels the strained film's.", "bare_work_function_eV": 4.26}, "fit": "3 cells of Mo₂C(010) on 5 of GaN(110), with [100] along [001], in 71.5 Å² and 192 atoms; the film is strained by +1.8% and −4.8% in the plane and +1.9% along its normal", "values": {"electron_barrier_eV": 0.8, "hole_barrier_eV": 2.2, "work_of_separation_J_per_m2": 2.94, "shortest_distance_across_A": 2.06, "interface_dipole_eV": -0.2}, "standard_errors": {"work_of_separation_J_per_m2": 0.02, "electron_barrier_eV": 0.04, "hole_barrier_eV": 0.04, "interface_dipole_eV": 0.1}, "definitions": {"electron_barrier_eV": "The substrate's conduction edge less the Fermi level.", "hole_barrier_eV": "The Fermi level less the substrate's valence edge.", "work_of_separation_J_per_m2": "The energy to part the interface into two relaxed slabs, with the film still strained.", "shortest_distance_across_A": "The shortest distance between an atom of the substrate and one of the film.", "interface_dipole_eV": "How far joining raises the film's levels against the substrate's, from where a common vacuum level puts them.", "standard_errors": "Rough allowances for tied endings, a field in a slab, charge in r²SCAN's bands or a semimetal's gap on the k-mesh. They aren't statistical, and leave out the method's own error."}, "search": ["the learned potential PET-MAD, with D3's dispersion, relaxed 32 placings of 2 pairs of endings, and has a work of separation of 3.02 J/m² for this one", "GaN ends, before relaxing and in one cell of its face, in GaN, GaN at 1.6 Å", "Mo₂C ends, before relaxing and in one cell of its face, in Mo₂C, Mo₂C at 1.5 Å"], "other_endings": ["in the same DFT with Mo₂C ending in another arrangement of the same planes, which ranks 0.04 J/m² behind: electron barrier 0.87 eV, hole barrier 2.13 eV, dipole −0.01 eV and work of separation 2.91 J/m², with a bare work function of 4.53 eV for Mo₂C and C–Ga nearest across (its joined cell's furthest atom, of Ga, moved 0.46 Å)", "another pair of endings ties with the first, in this ranking or in the potential's alone, so its values could have come first"], "bonding": "shortest distance across 2.06 Å (C–Ga, the film's atom first); contacts within 1.17 times their covalent radii and 0.7 Å of both atoms' shortest: C–Ga 4.2 per nm² at 2.06–2.13 Å, Mo–N 8.4 per nm² at 2.10–2.31 Å, Mo–Ga 7.0 per nm² at 2.46–2.76 Å", "structure": {"cell_A": [[0.0, 4.497, 0.0], [-15.898, 0.0, 0.0], [0.0, 0.0, 43.2]], "symbols": "Ga N Ga N Ga N Ga N Ga N Ga N Ga N Ga N Ga N Ga N Ga N Ga N Ga N Ga N Ga N Ga N Ga N Ga N Ga N Ga N Ga N Ga N Ga N Ga N Ga N Ga N Ga N Ga N Ga N Ga N Ga N Ga N Ga N Ga N Ga N Ga N Ga N Ga N Ga N Ga N Ga N Ga N Ga N Ga N Ga N Ga N Ga N Ga N Ga N Ga N Ga N Ga N Ga N Ga N Ga N Ga N Ga N Ga N Ga N Ga N C Mo Mo Mo Mo C C Mo Mo Mo Mo C C Mo Mo Mo Mo C C Mo Mo Mo Mo C C Mo Mo Mo Mo C C Mo Mo Mo Mo C C Mo Mo Mo Mo C C Mo Mo Mo Mo C C Mo Mo Mo Mo C C Mo Mo Mo Mo C C Mo Mo Mo Mo C C Mo Mo Mo Mo C", "substrate_atoms": 120, "positions_from_the_learned_potential_A": [[-11.13, 2.47, 6.76], [-9.54, 3.36, 6.53], [-12.72, 0.02, 8.09], [-11.13, 1.12, 8.13], [-11.13, 2.26, 9.74], [-12.72, 3.38, 9.71], [-12.72, 0.0, 11.3], [-11.13, 1.12, 11.3], [-11.13, 2.25, 12.89], [-12.72, 3.37, 12.89], [-9.54, 0.0, 14.48], [-11.13, 1.12, 14.48], [-11.13, 2.25, 16.07], [-9.54, 3.37, 16.07], [-12.72, 0.0, 17.66], [-11.13, 1.12, 17.66], [-11.13, 2.25, 19.23], [-12.72, 3.37, 19.24], [-12.7, 0.03, 20.78], [-11.12, 1.14, 20.84], [-11.12, 2.25, 22.45], [-12.69, 3.38, 22.33], [-12.71, 4.43, 23.92], [-11.13, 1.08, 24.01], [-7.95, 2.47, 6.76], [-6.36, 3.36, 6.53], [-9.54, 0.02, 8.09], [-7.95, 1.12, 8.13], [-7.95, 2.26, 9.74], [-9.54, 3.38, 9.71], [-9.54, 0.0, 11.3], [-7.95, 1.12, 11.3], [-7.95, 2.25, 12.89], [-9.54, 3.37, 12.89], [-6.36, 0.0, 14.48], [-7.95, 1.12, 14.48], [-7.95, 2.25, 16.07], [-6.36, 3.37, 16.07], [-9.54, 0.0, 17.66], [-7.95, 1.12, 17.66], [-7.95, 2.25, 19.22], [-9.54, 3.36, 19.24], [-9.56, 0.01, 20.79], [-7.96, 1.1, 20.79], [-7.99, 2.26, 22.33], [-9.55, 3.39, 22.38], [-9.47, 0.05, 23.89], [-7.98, 1.25, 23.96], [-4.77, 2.47, 6.76], [-3.18, 3.36, 6.53], [-6.36, 0.02, 8.09], [-4.77, 1.12, 8.13], [-4.77, 2.26, 9.74], [-6.36, 3.38, 9.71], [-6.36, 0.0, 11.3], [-4.77, 1.12, 11.3], [-4.77, 2.25, 12.89], [-6.36, 3.37, 12.89], [-3.18, 0.0, 14.48], [-4.77, 1.12, 14.48], [-4.77, 2.25, 16.07], [-3.18, 3.37, 16.07], [-6.36, 0.0, 17.66], [-4.77, 1.12, 17.66], [-4.75, 2.24, 19.26], [-6.35, 3.36, 19.23], [-6.35, 0.01, 20.76], [-4.76, 1.12, 20.87], [-4.81, 2.21, 22.5], [-6.39, 3.33, 22.29], [-6.55, 4.45, 23.79], [-4.92, 1.0, 24.01], [-1.59, 2.47, 6.76], [-15.9, 3.36, 6.53], [-3.18, 0.02, 8.09], [-1.59, 1.12, 8.13], [-1.59, 2.26, 9.74], [-3.18, 3.38, 9.71], [-3.18, 0.0, 11.3], [-1.59, 1.12, 11.3], [-1.59, 2.25, 12.89], [-3.18, 3.37, 12.89], [-0.0, 0.0, 14.48], [-1.59, 1.12, 14.48], [-1.59, 2.25, 16.07], [-0.0, 3.37, 16.07], [-3.18, 0.0, 17.66], [-1.59, 1.12, 17.66], [-1.6, 2.24, 19.28], [-3.17, 3.38, 19.29], [-3.18, 4.48, 20.89], [-1.59, 1.13, 20.94], [-1.58, 2.24, 22.58], [-3.19, 3.33, 22.51], [-3.3, 4.46, 24.08], [-1.71, 1.17, 24.33], [-14.31, 2.47, 6.76], [-12.72, 3.36, 6.53], [-15.9, 0.02, 8.09], [-14.31, 1.12, 8.13], [-14.31, 2.26, 9.74], [-15.9, 3.38, 9.71], [0.0, 0.0, 11.3], [-14.31, 1.12, 11.3], [-14.31, 2.25, 12.89], [0.0, 3.37, 12.89], [-12.72, 0.0, 14.48], [-14.31, 1.12, 14.48], [-14.31, 2.25, 16.07], [-12.72, 3.37, 16.07], [0.0, 0.0, 17.66], [-14.31, 1.12, 17.66], [-14.32, 2.26, 19.22], [-0.01, 3.37, 19.26], [-0.02, 0.01, 20.82], [-14.32, 1.12, 20.8], [-14.25, 2.27, 22.34], [-15.88, 3.37, 22.44], [-15.55, 4.49, 23.91], [-14.12, 1.27, 23.95], [-6.83, 1.31, 36.67], [-10.55, 2.5, 36.33], [-8.41, 0.12, 36.34], [-5.92, 0.11, 35.07], [-7.74, 2.51, 35.07], [-9.48, 1.31, 35.1], [-6.83, 3.55, 33.48], [-8.61, 0.21, 33.48], [-10.36, 2.41, 33.48], [-7.74, 2.41, 31.98], [-5.93, 0.21, 31.98], [-9.48, 3.56, 31.98], [-6.86, 1.32, 30.42], [-10.39, 2.46, 30.38], [-8.59, 0.17, 30.39], [-5.98, 0.18, 28.92], [-7.7, 2.46, 28.86], [-9.48, 1.31, 28.89], [-6.8, 3.56, 27.2], [-8.53, 0.24, 27.33], [-10.38, 2.41, 27.34], [-7.89, 2.37, 25.84], [-5.56, 0.31, 26.03], [-9.49, 3.56, 25.72], [-1.53, 1.31, 36.67], [-5.25, 2.5, 36.33], [-3.11, 0.12, 36.34], [-0.62, 0.11, 35.07], [-2.44, 2.51, 35.07], [-4.18, 1.31, 35.1], [-1.54, 3.55, 33.48], [-3.31, 0.21, 33.48], [-5.06, 2.41, 33.48], [-2.44, 2.41, 31.98], [-0.63, 0.21, 31.98], [-4.18, 3.56, 31.98], [-1.52, 1.31, 30.45], [-5.12, 2.46, 30.42], [-3.28, 0.15, 30.44], [-0.62, 0.13, 29.0], [-2.44, 2.45, 28.99], [-4.21, 1.31, 28.97], [-1.56, 3.49, 27.41], [-3.26, 0.22, 27.47], [-5.05, 2.44, 27.4], [-2.49, 2.3, 25.99], [-0.65, 0.28, 26.14], [-4.05, 3.49, 25.79], [-12.13, 1.31, 36.67], [-15.85, 2.5, 36.33], [-13.71, 0.12, 36.34], [-11.22, 0.11, 35.07], [-13.04, 2.51, 35.07], [-14.78, 1.31, 35.1], [-12.13, 3.55, 33.48], [-13.91, 0.21, 33.48], [-15.66, 2.41, 33.48], [-13.03, 2.41, 31.98], [-11.23, 0.21, 31.98], [-14.78, 3.56, 31.98], [-12.13, 1.32, 30.41], [-15.66, 2.45, 30.42], [-13.85, 0.15, 30.4], [-11.25, 0.17, 28.89], [-12.99, 2.44, 28.84], [-14.76, 1.3, 28.93], [-12.16, 3.52, 27.23], [-13.91, 0.18, 27.35], [-15.68, 2.39, 27.39], [-13.38, 2.39, 25.75], [-11.1, 0.27, 25.98], [-14.94, 3.59, 25.76]], "relaxed_positions_A": [[-11.13, 2.47, 6.76], [-9.54, 3.36, 6.53], [-12.72, 0.02, 8.09], [-11.13, 1.12, 8.13], [-11.13, 2.26, 9.74], [-12.72, 3.38, 9.71], [-12.72, 0.0, 11.3], [-11.13, 1.12, 11.3], [-11.13, 2.25, 12.89], [-12.72, 3.37, 12.89], [-9.54, 0.0, 14.48], [-11.13, 1.12, 14.48], [-11.13, 2.25, 16.07], [-9.54, 3.37, 16.07], [-12.72, 0.0, 17.66], [-11.13, 1.12, 17.66], [-11.13, 2.25, 19.25], [-12.72, 3.37, 19.23], [-12.7, 0.02, 20.79], [-11.12, 1.14, 20.84], [-11.14, 2.24, 22.47], [-12.69, 3.37, 22.32], [-12.73, 4.39, 23.97], [-11.14, 1.08, 24.05], [-7.95, 2.47, 6.76], [-6.36, 3.36, 6.53], [-9.54, 0.02, 8.09], [-7.95, 1.12, 8.13], [-7.95, 2.26, 9.74], [-9.54, 3.38, 9.71], [-9.54, 0.0, 11.3], [-7.95, 1.12, 11.3], [-7.95, 2.25, 12.89], [-9.54, 3.37, 12.89], [-6.36, 0.0, 14.48], [-7.95, 1.12, 14.48], [-7.95, 2.25, 16.07], [-6.36, 3.37, 16.07], [-9.54, 0.0, 17.66], [-7.95, 1.12, 17.66], [-7.95, 2.25, 19.23], [-9.54, 3.37, 19.23], [-9.56, 0.0, 20.8], [-7.96, 1.1, 20.79], [-7.99, 2.25, 22.34], [-9.56, 3.38, 22.39], [-9.46, 0.04, 23.92], [-7.98, 1.26, 23.97], [-4.77, 2.47, 6.76], [-3.18, 3.36, 6.53], [-6.36, 0.02, 8.09], [-4.77, 1.12, 8.13], [-4.77, 2.26, 9.74], [-6.36, 3.38, 9.71], [-6.36, 0.0, 11.3], [-4.77, 1.12, 11.3], [-4.77, 2.25, 12.89], [-6.36, 3.37, 12.89], [-3.18, 0.0, 14.48], [-4.77, 1.12, 14.48], [-4.77, 2.25, 16.07], [-3.18, 3.37, 16.07], [-6.36, 0.0, 17.66], [-4.77, 1.12, 17.66], [-4.76, 2.24, 19.27], [-6.35, 3.36, 19.22], [-6.35, 0.01, 20.78], [-4.76, 1.12, 20.86], [-4.82, 2.2, 22.52], [-6.4, 3.32, 22.3], [-6.58, 4.41, 23.84], [-4.95, 0.99, 24.02], [-1.59, 2.47, 6.76], [-15.9, 3.36, 6.53], [-3.18, 0.02, 8.09], [-1.59, 1.12, 8.13], [-1.59, 2.26, 9.74], [-3.18, 3.38, 9.71], [-3.18, 0.0, 11.3], [-1.59, 1.12, 11.3], [-1.59, 2.25, 12.89], [-3.18, 3.37, 12.89], [0.0, 0.0, 14.48], [-1.59, 1.12, 14.48], [-1.59, 2.25, 16.07], [0.0, 3.37, 16.07], [-3.18, 0.0, 17.66], [-1.59, 1.12, 17.66], [-1.6, 2.23, 19.29], [-3.17, 3.38, 19.28], [-3.19, 4.48, 20.9], [-1.6, 1.13, 20.94], [-1.59, 2.24, 22.6], [-3.2, 3.33, 22.5], [-3.31, 4.46, 24.09], [-1.75, 1.23, 24.34], [-14.31, 2.47, 6.76], [-12.72, 3.36, 6.53], [-15.9, 0.02, 8.09], [-14.31, 1.12, 8.13], [-14.31, 2.26, 9.74], [-15.9, 3.38, 9.71], [0.0, 0.0, 11.3], [-14.31, 1.12, 11.3], [-14.31, 2.25, 12.89], [0.0, 3.37, 12.89], [-12.72, 0.0, 14.48], [-14.31, 1.12, 14.48], [-14.31, 2.25, 16.07], [-12.72, 3.37, 16.07], [0.0, 0.0, 17.66], [-14.31, 1.12, 17.66], [-14.32, 2.26, 19.23], [-0.02, 3.37, 19.25], [-0.02, 0.0, 20.83], [-14.32, 1.1, 20.79], [-14.24, 2.25, 22.35], [-15.87, 3.35, 22.42], [-15.51, 4.45, 23.91], [-14.1, 1.26, 23.95], [-6.82, 1.32, 36.71], [-10.54, 2.51, 36.37], [-8.4, 0.13, 36.37], [-5.91, 0.12, 35.1], [-7.73, 2.52, 35.11], [-9.47, 1.32, 35.13], [-6.82, 3.57, 33.51], [-8.6, 0.22, 33.51], [-10.35, 2.42, 33.51], [-7.72, 2.42, 32.01], [-5.92, 0.22, 32.02], [-9.47, 3.57, 32.01], [-6.84, 1.32, 30.44], [-10.37, 2.47, 30.42], [-8.58, 0.18, 30.43], [-5.97, 0.16, 28.93], [-7.68, 2.49, 28.9], [-9.46, 1.32, 28.9], [-6.8, 3.57, 27.2], [-8.51, 0.25, 27.34], [-10.37, 2.42, 27.35], [-7.88, 2.37, 25.84], [-5.56, 0.33, 26.07], [-9.47, 3.58, 25.75], [-1.52, 1.32, 36.71], [-5.24, 2.51, 36.37], [-3.1, 0.13, 36.37], [-0.61, 0.12, 35.1], [-2.43, 2.52, 35.11], [-4.17, 1.32, 35.13], [-1.52, 3.57, 33.51], [-3.3, 0.22, 33.51], [-5.05, 2.42, 33.51], [-2.43, 2.42, 32.01], [-0.62, 0.22, 32.02], [-4.17, 3.57, 32.01], [-1.51, 1.32, 30.47], [-5.09, 2.46, 30.47], [-3.27, 0.17, 30.47], [-0.61, 0.15, 29.01], [-2.42, 2.48, 29.01], [-4.19, 1.34, 28.98], [-1.52, 3.53, 27.43], [-3.23, 0.22, 27.5], [-5.04, 2.44, 27.4], [-2.44, 2.35, 26.0], [-0.66, 0.28, 26.12], [-4.01, 3.54, 25.84], [-12.12, 1.32, 36.71], [-15.84, 2.51, 36.37], [-13.7, 0.13, 36.37], [-11.21, 0.12, 35.1], [-13.03, 2.52, 35.11], [-14.77, 1.32, 35.13], [-12.12, 3.57, 33.51], [-13.9, 0.22, 33.51], [-15.65, 2.42, 33.51], [-13.02, 2.42, 32.01], [-11.22, 0.22, 32.02], [-14.77, 3.57, 32.01], [-12.11, 1.32, 30.43], [-15.65, 2.46, 30.46], [-13.84, 0.17, 30.45], [-11.25, 0.16, 28.91], [-13.0, 2.47, 28.89], [-14.75, 1.3, 28.94], [-12.15, 3.53, 27.24], [-13.9, 0.19, 27.36], [-15.67, 2.42, 27.42], [-13.35, 2.41, 25.8], [-11.1, 0.3, 25.99], [-14.92, 3.58, 25.76]], "largest_force_eV_per_A": 0.054}, "run_times": ["structure search with the learned potential PET-MAD and D3 (192 atoms): 304 s on 16 vCPUs (Intel Xeon).", "r²SCAN+rVV10 potentials and edges of a bulk crystal in our DFT code (2 atoms): 6 s on 16 vCPUs (AMD EPYC).", "HSE06 band edges of a bulk crystal in our DFT code (2 atoms): 4 s on 16 vCPUs (AMD EPYC).", "r²SCAN+rVV10 relaxation of a slab in our DFT code, 5 runs (72 to 192 atoms): 70 to 927 s each on 16 vCPUs (AMD EPYC, Intel Xeon).", "r²SCAN+rVV10 single point of a slab in our DFT code, 2 runs (192 atoms): 379 to 453 s each on 60 vCPUs (Intel Xeon).", "r²SCAN+rVV10 single point of a slab in our DFT code, 3 runs (72 to 120 atoms): 51 to 106 s each on 16 vCPUs (AMD EPYC)."]}